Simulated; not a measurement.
{"material": "amorphous Si₆₁Al₃₄Sc₅ oxynitride with 28% N", "family": "silicate, aluminate and oxynitride glasses", "design": {"Al": 34, "Mg": 0, "Sr": 0, "La": 0, "Y": 0, "Sc": 5, "Ta": 0, "Ti": 0, "nitrogen": 28}, "nominal_atomic_percent": {"Si": 23.61, "Al": 13.16, "Sc": 1.94, "O": 44.13, "N": 17.16}, "method": "One small cell of this glass, which a learned potential quenched from the melt. r²SCAN in the DFT code relaxed the atoms without spin, in a cell whose volume the potential had set, and HSE06 was run on the result. A gap lies between a cell's highest filled and lowest empty levels at Γ, so tail and defect states count. The formation energy is from the elements' crystals and O₂ and N₂ molecules, with no correction. The quench is many orders of magnitude faster than any real melt's, and the glass has no hydrogen or pores, so a deposited film may be denser or lighter. This composition may crystallise, unmix or lose nitrogen when it is really melted.", "check_against_measurements": "None of these values has been checked against measurements.", "atoms_in_the_cell": {"Al": 11, "N": 14, "O": 37, "Sc": 1, "Si": 20}, "shows_crystalline_order": false, "formation_energy_ev_per_atom": -2.4, "r2scan_gap_ev": 3.6, "hse06_gap_ev": 4.514, "relaxation": {"converged": true, "steps": 6, "energy_change_ev": -0.095, "largest_force_left_ev_per_angstrom": 0.049}, "structure_from_the_learned_potential": {"cubic_cell_side_angstrom": 10.117, "positions_angstrom": {"Al": [[5.225, 5.852, 5.252], [7.22, 1.749, 1.356], [7.643, 7.582, 5.23], [9.876, 2.392, 3.25], [6.496, 6.778, 8.082], [9.774, 3.243, 8.59], [9.215, 8.216, 1.589], [0.215, 1.1, 0.803], [7.341, 4.616, 0.091], [0.609, 7.818, 5.625], [2.689, 2.381, 1.585]], "N": [[4.669, 4.605, 6.451], [2.689, 0.687, 7.605], [7.86, 0.438, 7.263], [6.657, 0.585, 2.655], [0.714, 1.881, 9.326], [9.709, 6.462, 1.861], [0.826, 4.598, 8.621], [0.146, 4.231, 3.672], [8.721, 1.454, 4.515], [2.81, 8.652, 9.22], [5.295, 7.328, 9.537], [2.97, 6.104, 8.202], [1.988, 8.975, 5.513], [4.283, 9.782, 4.123]], "O": [[8.269, 6.338, 4.224], [6.654, 5.914, 1.346], [0.055, 9.162, 8.24], [3.825, 2.119, 2.872], [0.733, 6.535, 4.365], [3.026, 6.535, 0.863], [0.757, 7.044, 9.556], [5.879, 5.021, 3.837], [3.224, 1.829, 0.016], [2.314, 1.451, 4.953], [6.441, 6.767, 6.228], [8.916, 3.936, 10.07], [3.25, 3.142, 7.764], [6.801, 3.52, 1.545], [6.927, 8.994, 4.358], [2.053, 4.083, 1.249], [4.104, 7.128, 4.807], [9.131, 9.257, 3.005], [4.294, 8.775, 6.791], [2.069, 4.687, 5.869], [1.173, 1.698, 2.217], [2.762, 5.287, 3.383], [0.557, 6.779, 6.96], [6.896, 5.23, 8.716], [8.971, 2.893, 7.07], [7.162, 1.419, 9.785], [5.436, 8.204, 2.125], [4.745, 2.05, 5.417], [4.513, 4.529, 1.601], [9.042, 8.482, 5.928], [5.248, 0.088, 8.614], [7.68, 8.236, 0.747], [7.754, 7.978, 8.143], [8.947, 1.765, 1.764], [0.258, 0.794, 6.405], [0.367, 9.347, 0.661], [5.959, 2.388, 7.667]], "Sc": [[0.368, 5.11, 0.51]], "Si": [[1.207, 6.11, 8.214], [1.516, 5.021, 4.397], [5.68, 9.423, 3.2], [3.809, 9.608, 8.11], [8.028, 0.149, 3.63], [3.803, 1.338, 4.266], [8.705, 9.066, 7.506], [3.133, 4.767, 7.147], [6.249, 7.534, 0.845], [9.546, 5.851, 3.403], [1.069, 8.668, 9.407], [3.658, 8.589, 5.277], [8.906, 1.499, 6.262], [1.79, 0.445, 6.141], [4.8, 2.964, 6.744], [2.333, 1.908, 8.781], [6.578, 1.022, 8.343], [3.088, 5.219, 1.804], [5.933, 4.721, 2.303], [3.611, 7.102, 9.5]]}}, "structure_relaxed_by_dft": {"cubic_cell_side_angstrom": 10.117, "positions_angstrom": {"Al": [[5.229, 5.837, 5.265], [7.204, 1.747, 1.357], [7.642, 7.577, 5.224], [9.876, 2.378, 3.251], [6.516, 6.767, 8.092], [9.754, 3.251, 8.567], [9.207, 8.212, 1.573], [0.211, 1.118, 0.793], [7.368, 4.629, 0.099], [0.614, 7.828, 5.614], [2.701, 2.367, 1.603]], "N": [[4.657, 4.6, 6.47], [2.709, 0.697, 7.618], [7.866, 0.442, 7.267], [6.654, 0.573, 2.64], [0.709, 1.905, 9.319], [9.705, 6.455, 1.831], [0.816, 4.601, 8.601], [0.149, 4.232, 3.655], [8.724, 1.443, 4.52], [2.811, 8.653, 9.21], [5.293, 7.301, 9.545], [2.949, 6.12, 8.177], [1.991, 8.979, 5.544], [4.297, 9.781, 4.145]], "O": [[8.284, 6.368, 4.192], [6.674, 5.916, 1.348], [0.062, 9.17, 8.215], [3.84, 2.119, 2.892], [0.741, 6.537, 4.348], [2.995, 6.515, 0.846], [0.746, 7.057, 9.526], [5.879, 5.028, 3.836], [3.235, 1.807, 0.031], [2.325, 1.443, 4.959], [6.445, 6.762, 6.231], [8.928, 3.915, 10.088], [3.221, 3.152, 7.78], [6.793, 3.527, 1.549], [6.945, 8.998, 4.344], [2.074, 4.059, 1.248], [4.093, 7.115, 4.839], [9.132, 9.267, 2.978], [4.31, 8.79, 6.791], [2.05, 4.692, 5.877], [1.173, 1.691, 2.212], [2.764, 5.28, 3.38], [0.536, 6.78, 6.933], [6.926, 5.224, 8.716], [8.929, 2.915, 7.053], [7.175, 1.42, 9.782], [5.44, 8.175, 2.155], [4.743, 2.047, 5.442], [4.517, 4.551, 1.594], [9.042, 8.491, 5.918], [5.269, 0.052, 8.648], [7.662, 8.245, 0.746], [7.774, 7.97, 8.146], [8.937, 1.764, 1.762], [0.281, 0.875, 6.422], [0.343, 9.357, 0.632], [5.926, 2.373, 7.705]], "Sc": [[0.388, 5.071, 0.494]], "Si": [[1.179, 6.122, 8.192], [1.514, 5.025, 4.398], [5.684, 9.416, 3.209], [3.825, 9.612, 8.114], [8.028, 0.143, 3.622], [3.815, 1.338, 4.289], [8.706, 9.065, 7.503], [3.118, 4.762, 7.159], [6.238, 7.534, 0.854], [9.562, 5.858, 3.379], [1.063, 8.672, 9.392], [3.653, 8.588, 5.292], [8.901, 1.516, 6.265], [1.791, 0.453, 6.156], [4.784, 2.958, 6.766], [2.332, 1.91, 8.806], [6.572, 1.008, 8.349], [3.079, 5.211, 1.797], [5.94, 4.736, 2.301], [3.602, 7.086, 9.49]]}}, "run_times": ["a learned potential's quench at 7 K/ps in LAMMPS, 4 melts to a run, 4 runs (398 to 403 atoms): 3,264 to 3,961 s each on 4 vCPUs (AMD EPYC, Intel Xeon).", "a learned potential's quench of 6 small cells in LAMMPS (80 atoms): 197 s on 4 vCPUs (AMD EPYC).", "r²SCAN relaxation, 6 runs (80 to 83 atoms): 27 to 79 s each on 16 vCPUs (Intel Xeon).", "r²SCAN single point, 6 runs (80 to 83 atoms): 7 to 20 s each on 16 vCPUs (Intel Xeon).", "HSE06 single point, 6 runs (80 to 83 atoms): 22 to 34 s each on 16 vCPUs (Intel Xeon)."]}